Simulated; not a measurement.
{"reaction": "SnCl3F + HF → SnCl2F2 + HCl", "what": "Protolysis in the gas: the F of HF takes the place of Cl on Sn, and that leaves with its H.", "about": "One reaction of two uncharged molecules in the gas. The first is a precursor for atomic layer or chemical vapour deposition, a fragment of one or the product of its earlier exchanges, and the other a co-reactant, etchant, by-product or radical that it may meet. Such reactions run where doses overlap, and are only analogues of those on a surface. The reaction was listed by rule, so the same pair may react faster in another way, and its molecules may never have been made. Each is taken as a monomer, though some, such as BH3 and many of Al's, dimerise. Formulas show which atoms are joined, and no multiple bonds.", "method": {"program": "PySCF 2.15.1, in Gaussian basis sets with density fitting. Elements beyond Kr have scalar-relativistic core potentials, and lighter ones no relativity.", "search": "The learned potential OrbMol-v2 searched each molecule's shapes, conformers and spins. It sought the path from random guesses with the bonds half made, and by drawing the free molecules together, and followed each saddle down on both sides. Isomers of one complex are taken to interconvert freely.", "structures": "The lowest few forms of each molecule and the lowest path's saddles were relaxed in ωB97X-D3(BJ), in def2-TZVP with def2-SVP on C and H. So were that path's intermediates, and the reactants' complex and the deepest one where the potential binds them by over 34 kJ/mol, in one whole spin. That functional also gave the harmonic vibrations (by finite differences), the dipoles, the Mayer bond orders and the Hirshfeld charges, whose free atoms are spherical, spin-restricted Hartree–Fock ones.", "energies": "Single points on those structures in def2-TZVPD, with no counterpoise correction. ωB97M-V is the main method, and each molecule has the spin that is lowest in it. Open shells are unrestricted, and so is a singlet saddle, pair's complex or molecule with a partly filled d shell, where ωB97X-D3(BJ) finds that lower. Those states were tested for stability only in that functional, from which the others start. The d⁰ molecules of Cr, Ru and Os were tested too, unless a doubt says otherwise, but are taken as open shells only where all four functionals prefer that by 8 kJ/mol or more, since exact exchange favours it. Other singlet molecules are restricted and untested. r²SCAN has no exact exchange, and usually puts barriers too low. Spin–orbit coupling is left out, but for the levels of free O, OH and halogen atoms, which are from separate first-order PBE0 runs in our DFT code.", "CCSD(T)": "On restricted Hartree–Fock orbitals with a frozen core, in def2-TZVPP, plus MP2's change on going to def2-QZVPP. It isn't extrapolated to a complete basis. Transition metals' outer s and p shells, and the d shells of Ga to Br and In to I, are correlated in these valence bases with no counterpoise correction, which overbinds their saddles and complexes (by up to 26 kJ/mol, or 39%, in a few tests in MP2).", "thermal_terms": "Ideal gases at 1 bar, of rigid rotors with unscaled harmonic vibrations, each in one conformer. The entropy of modes under about 100 cm⁻¹ is damped by Grimme's formula. All the methods share these terms.", "rates": "Transition-state theory from the free reactants over each saddle, with Eckart's tunnelling. That is in series with their meeting, as hard spheres 5 Å across, and with the products' parting, by detailed balance with such a meeting (or for a single product, with its falling apart at kT/h). They're forward rates, in the limit of high pressure, with any complex in a steady state. An error of 10 kJ/mol changes one eightfold at 300 °C. The shared entropies' error can be tenfold too, and isn't in the spread."}, "known_errors": ["Against measurements on small molecules, ωB97M-V missed three of our five marks. Its reaction enthalpies are off by 7 kJ/mol on average (8%) in 27 cases with no transition metal, which passed, and by 20 (24%) in 14 with one, which missed. Its 16 rates of abstraction are off threefold on average, which passed. Its 12 other rates are off twentyfold, and their changes between like cases by 106%, which missed. The worst are its only two of transition metals: Ti(NMe2)4 with NH3 is ten million times too slow, for no known reason, and Fe(CO)4 with H2, which changes spin, 20,000 times too fast. Its 20 activation energies are off by 7 kJ/mol (42%), which missed. In that order CCSD(T), which lacks that Ti case, is off by 6%, 16%, elevenfold, eightfold and 21%. Four more cases have no calculated rate. Nearly all the rates are of silanes and germanes, and none is of Mo, W, Ru, Rh or Ir, nor of an exchange between centres, a silylation, an addition to an oxo or a transfer of O.", "In 47 random cases with a rate, most of them small, a separate search from other random starts gave one over ten times higher in 1 (2%), by 300,000 times, and over ten times lower in 2.", "DFT refines only the potential's lowest saddle for a stage, unless that fails. "], "molecules": {"SnCl3F": {"spin": "singlet", "reacting_bonds": ["Sn–Cl 2.27 Å, order 1.06"], "charges_e": ["Sn +0.65"], "dipole_D": 1.12, "symmetry_number": 3}, "HF": {"spin": "singlet", "reacting_bonds": ["H–F 0.93 Å, order 0.97"], "dipole_D": 1.9, "symmetry_number": 1}, "SnCl2F2": {"spin": "singlet", "reacting_bonds": ["Sn–F 1.89 Å, order 0.88"], "charges_e": ["Sn +0.75"], "dipole_D": 1.49, "symmetry_number": 2}, "HCl": {"spin": "singlet", "reacting_bonds": ["H–Cl 1.28 Å, order 0.99"], "dipole_D": 1.26, "symmetry_number": 1}}, "reaction_enthalpy_at_298_K_kJ_mol": {"ωB97M-V": 30.9, "PW6B95-D3(BJ)": 33.3, "PBE0-D3(BJ)": 36.8, "r²SCAN-D4": 27.6, "CCSD(T)": 32.6, "range": "9.2 kJ/mol, 29% of their mean size", "signs": "agree"}, "of_which_zero_point_kJ_mol": -4.5, "reaction_entropy_at_298_K_J_mol_K": 7.2, "ωB97M-V_reaction_free_energy_at_1_bar_kJ_mol": {"100 °C": 28.1, "200 °C": 27.3, "300 °C": 26.4, "400 °C": 25.6}, "paths": [{"whole_spin": "singlet", "tries": 192, "path": "The lowest found. A lower one may exist.", "stages": [{"saddle_between": "the reactants' complex and the products' complex, by descents in DFT", "imaginary_mode_cm-1": "565i", "enthalpy_over_the_free_reactants_at_298_K_kJ_mol": {"ωB97M-V": 51.8, "PW6B95-D3(BJ)": 54.4, "PBE0-D3(BJ)": 48.3, "r²SCAN-D4": 31.7, "CCSD(T)": 59.8, "range": "28.1 kJ/mol, 57% of their mean size", "signs": "agree"}, "of_which_zero_point_kJ_mol": -3.7, "entropy_at_298_K_J_mol_K": -141.3, "parting": ["Sn–Cl 2.61 Å, order 0.56", "H–F 1.22 Å, order 0.36"], "forming": ["Sn–F 2.05 Å, order 0.52", "H–Cl 1.50 Å, order 0.56"], "charge_on_the_first_reactants_atoms_e": 0.03, "structure_Å": "Sn 0.00 0.00 0.00; Cl 0.83 -0.98 1.87; Cl -1.94 -0.69 -0.94; Cl -1.25 1.80 1.41; F 1.26 -0.56 -1.30; F 0.60 1.92 -0.39; H -0.21 2.28 0.45"}]}], "rates": {"°C": [100, 200, 300, 400], "log10_rate_constant_cm3_per_molecule_and_s": {"ωB97M-V": [-21.0, -19.3, -18.2, -17.4], "PW6B95-D3(BJ)": [-21.4, -19.6, -18.5, -17.6], "PBE0-D3(BJ)": [-20.5, -19.0, -17.9, -17.2], "r²SCAN-D4": [-18.2, -17.1, -16.4, -15.9], "CCSD(T)": [-22.1, -20.2, -19.0, -18.1], "range": [3.9, 3.1, 2.6, 2.2]}, "ωB97M-V_log10_chance_per_collision": [-11.7, -10.1, -9.0, -8.3], "ωB97M-V_limited_at_300_°C_by": "a saddle", "ωB97M-V_tunnelling_factor_at_the_highest_saddle": [1.2, 1.1, 1.1, 1.1]}, "run_times": ["search over shapes, conformers and spins, with the learned potential OrbMol-v2, 4 runs (2 to 5 atoms): 10 to 18 s each on 4 vCPUs (AMD EPYC).", "ωB97X-D3(BJ) relaxations and vibrations, and single points in four functionals, in PySCF, 2 runs (5 atoms): 92 to 99 s each on 8 vCPUs (AMD EPYC).", "ωB97X-D3(BJ) relaxations and vibrations, and single points in four functionals, in PySCF, 2 runs (2 atoms): 8 to 10 s each on 4 vCPUs (AMD EPYC).", "search for a reaction's path, with the learned potential OrbMol-v2, 2 runs (7 atoms): 134 to 143 s each on 16 vCPUs (AMD EPYC, Intel Xeon).", "ωB97X-D3(BJ) saddle search and vibrations, and single points in four functionals, in PySCF (7 atoms): 1,014 s on 8 vCPUs (AMD EPYC).", "CCSD(T) in a triple-zeta basis, and MP2 in that and a quadruple-zeta one, in PySCF (7 atoms): 911 s on 16 vCPUs (AMD EPYC).", "CCSD(T) in a triple-zeta basis, and MP2 in that and a quadruple-zeta one, in PySCF, 2 runs (5 atoms): 184 to 310 s each on 8 vCPUs (AMD EPYC).", "CCSD(T) in a triple-zeta basis, and MP2 in that and a quadruple-zeta one, in PySCF, 2 runs (2 atoms): 4 s each on 4 vCPUs (AMD EPYC)."]}